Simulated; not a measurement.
{"series": "The size of Si on a site of In in crystals with a gap, at the charge +1", "what_changes": "the host", "about": "These values are gathered from the members' own records, and the series may have further members that aren't given here. A pair of members is compared in the methods that have both. The methods disagree on it if two put it in opposite orders, each by more than any stated margin, and it's otherwise too close to tell if one is within that margin. Signs are counted likewise. A percentage is null where the mean size is within the margin. Agreement between methods doesn't show that they're right.", "quantities": [{"quantity": "the relaxation volume with the Fermi level tied to the conduction band's edge, in Å³", "methods_and_checks": ["Plane-wave PAW DFT, from supercells' stresses, with each method on its own lattice. Against measurements, and as a share of their mean size, HSE06 missed the volumes of 12 dopants in Si, Ge, GaAs and diamond by 20% on average, the pressure shifts of 16 levels in Si, Ge, GaAs and InP by 19%, and the traceless dipoles of 6 defects in Si and diamond by 26%, with every clear sign right. Most of those levels' shifts are largely the band's own. No other host was checked, and so no oxide or nitride."], "members": [{"member": "In0.5Ga0.5As ordered in (001) planes", "HSE06": 3.1, "DD-r²SCAN": 2.8, "r²SCAN": 2.4}, {"member": "bixbyite In2O3", "HSE06": -9.8, "DD-r²SCAN": -9.8, "r²SCAN": -10.3}, {"member": "zinc-blende InP", "HSE06": -1.6, "DD-r²SCAN": -1.4, "r²SCAN": -1.8}], "agreement": {"margin": 0.7, "all methods": {"on_each_member's_sign": {"agree": 3, "disagree": 0}, "on_each_pair's_order": {"agree": 3, "disagree": 0}}, "DD-r²SCAN against HSE06": {"on_each_member's_sign": {"agree": 3, "disagree": 0}, "on_each_pair's_order": {"agree": 3, "disagree": 0}, "mean_difference": -0.0333, "mean_absolute_difference_as_percent_of_the_mean_size": 3.4, "mean_absolute_difference_in_changes_between_members_as_percent_of_their_mean_size": 3.9}, "r²SCAN against HSE06": {"on_each_member's_sign": {"agree": 3, "disagree": 0}, "on_each_pair's_order": {"agree": 3, "disagree": 0}, "mean_difference": -0.467, "mean_absolute_difference_as_percent_of_the_mean_size": 9.7, "mean_absolute_difference_in_changes_between_members_as_percent_of_their_mean_size": 3.9}}}]}